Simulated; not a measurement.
{"series": "Clusters of 6 atoms on monolayer 1T-PtSe₂", "what_changes": "the metal", "about": "These values are gathered from the members' own records, and the series may have further members that aren't given here. A pair of members is compared in the methods that have both. The methods disagree on it if two put it in opposite orders, each by more than any stated margin, and it's otherwise too close to tell if one is within that margin. Signs are counted likewise. A percentage is null where the mean size is within the margin. Agreement between methods doesn't show that they're right.", "quantities": [{"quantity": "heaped less flat, for the whole cluster (positive if flat is lower), in eV", "methods_and_checks": ["Slab DFT in our DFT code, on the lowest flat and heaped clusters that a search with learned potentials and DFT found. Each semilocal method relaxed those, and any hybrid's or VASP's values are single points. A positive binding is a gain. One that breaks or much stretches a bond of the slab counts as reacted, and is used only where no other was found, or where most clusters react. A cluster is heaped if an atom sits on top of others, or stands over 1.2 Å above one and clearly further from the slab, so an upright one counts. Any other is called flat, and can be tilted, puckered or even three-dimensional. Either may be a saddle. This method missed our own marks against measurements. In r²SCAN+rVV10, dimers' binding on metals had a median error of 47% (0.09 eV; always guessing the measured median gives 34%), too strong in 6 of 14, with the right sign in 10 of 11 changes over 0.1 eV. Lone atoms' binding, nearly all on metals, had a median error of 26% (0.53 eV; always guessing the measured median gives 15%), too strong in 21 of 26, with the right sign in 48 of 62 changes over 0.1 eV. Whether the flat cluster of six is the lower gave the observed wetting in 50 of 59 pairs, and wrongly said 'wets' in 9 and 'does not wet' in 0, while guessing that metals alone are wetted gets 50. No nitride, silica or passivated face was among these. The search can miss a form's lowest cluster, and the slab, its mesh or a sheet's cell can be too small. A search of twice the effort from another seed, on 25 random pairs whose surface mostly stays intact, ended over 0.1 eV lower for 8 of 129 structures and as much higher for 1 (by at most 1.2 eV, or 11% of that one's binding against free atoms). It found 6 forms that the first hadn't, and missed 3. With a denser mesh (and a metal one layer thicker) or a wider sheet, the binding per atom of 12 clusters of four against free atoms moved by at most 0.09 eV (2%). Heaped less flat moved by at most 0.11 eV (10% of its mean size), but for one case whose new search missed the lowest heap, by 2.0 eV."], "members": [{"member": "Al", "note": "A reacted structure lies 3.7 eV lower in r²SCAN+rVV10. Its own record lists doubts.", "r²SCAN+rVV10": -0.03, "PBEsol": -0.45, "rev-vdW-DF2": -0.05, "HSE06+D3(BJ)": 0.36}, {"member": "Au", "note": "Its flat form's atoms differ in height by 1.0 Å, so that form isn't a level layer.", "r²SCAN+rVV10": -0.01, "PBEsol": -0.01, "rev-vdW-DF2": 0.03, "HSE06+D3(BJ)": 0.02}, {"member": "Bi", "note": "Its own record lists doubts.", "r²SCAN+rVV10": -1.95, "PBEsol": -2.04, "rev-vdW-DF2": -1.68, "HSE06+D3(BJ)": -1.77}, {"member": "Co", "note": "Its flat form's atoms differ in height by 1.6 Å, so that form isn't a level layer. A reacted structure lies 6.5 eV lower in r²SCAN+rVV10. Its own record lists doubts.", "r²SCAN+rVV10": -0.14, "HSE06+D3(BJ)": 0.1}, {"member": "Cu", "note": "Its own record lists doubts.", "r²SCAN+rVV10": 0.06, "PBEsol": 0.1, "rev-vdW-DF2": 0.08, "HSE06+D3(BJ)": -0.01}, {"member": "Fe", "note": "Its flat form's atoms differ in height by 1.3 Å, so that form isn't a level layer. A reacted structure lies 6.8 eV lower in r²SCAN+rVV10. Its own record lists doubts.", "r²SCAN+rVV10": -0.19, "PBEsol": -0.33, "rev-vdW-DF2": -0.45, "HSE06+D3(BJ)": 0.62}, {"member": "In", "note": "Its own record lists doubts.", "r²SCAN+rVV10": 0.44, "PBEsol": 0.3, "rev-vdW-DF2": 0.29, "HSE06+D3(BJ)": 0.58}, {"member": "Ir", "note": "A reacted structure lies 1.7 eV lower in r²SCAN+rVV10. Its own record lists doubts.", "r²SCAN+rVV10": -0.56, "PBEsol": -0.55, "rev-vdW-DF2": -0.37, "HSE06+D3(BJ)": -1.04}, {"member": "Mg", "note": "Its flat form's atoms differ in height by 1.6 Å, so that form isn't a level layer. A reacted structure lies 8.1 eV lower in r²SCAN+rVV10. Its own record lists doubts.", "r²SCAN+rVV10": -0.31, "PBEsol": -0.27, "rev-vdW-DF2": -0.2, "HSE06+D3(BJ)": -0.17}, {"member": "Mn", "note": "Its flat form's atoms differ in height by 1.9 Å, so that form isn't a level layer. A reacted structure lies 9.2 eV lower in r²SCAN+rVV10. In PBEsol its lone adatom is another, from a wider search. Its own record lists doubts.", "r²SCAN+rVV10": -0.58}, {"member": "Mo", "note": "Its flat form's atoms differ in height by 1.6 Å, so that form isn't a level layer. A reacted structure lies 9.5 eV lower in r²SCAN+rVV10. Its own record lists doubts.", "r²SCAN+rVV10": -1.94, "rev-vdW-DF2": -2.12, "HSE06+D3(BJ)": -1.17}, {"member": "Ni", "note": "Its flat form's atoms differ in height by 1.5 Å, so that form isn't a level layer. A reacted structure lies 5.3 eV lower in r²SCAN+rVV10. In HSE06+D3(BJ) a structure is from another search. Its own record lists doubts.", "r²SCAN+rVV10": -0.48, "rev-vdW-DF2": -0.4, "HSE06+D3(BJ)": -0.32}, {"member": "Pd", "note": "A reacted structure lies 2.6 eV lower in r²SCAN+rVV10. Its own record lists doubts.", "r²SCAN+rVV10": 0.21, "PBEsol": 0.18, "rev-vdW-DF2": 0.1, "HSE06+D3(BJ)": 0.56}, {"member": "Pt", "note": "A reacted structure lies 1.0 eV lower in r²SCAN+rVV10. Its own record lists doubts.", "r²SCAN+rVV10": -0.59, "PBEsol": -0.4, "rev-vdW-DF2": -0.48, "HSE06+D3(BJ)": -0.59}, {"member": "Re", "note": "A reacted structure lies 8.4 eV lower in r²SCAN+rVV10. Its own record lists doubts.", "r²SCAN+rVV10": -3.44, "PBEsol": -3.94, "rev-vdW-DF2": -3.42, "HSE06+D3(BJ)": -3.7}, {"member": "Rh", "note": "Its flat form's atoms differ in height by 0.9 Å, so that form isn't a level layer. A reacted structure lies 4.4 eV lower in r²SCAN+rVV10. Its own record lists doubts.", "r²SCAN+rVV10": -0.45, "PBEsol": -0.79, "rev-vdW-DF2": -0.72, "HSE06+D3(BJ)": -0.19}, {"member": "Ru", "note": "Its flat form's atoms differ in height by 1.4 Å, so that form isn't a level layer. A reacted structure lies 5.5 eV lower in r²SCAN+rVV10. Its own record lists doubts.", "r²SCAN+rVV10": -1.65, "PBEsol": -1.76, "rev-vdW-DF2": -1.78, "HSE06+D3(BJ)": -1.27}, {"member": "Sb", "note": "Its flat form's atoms differ in height by 1.1 Å, so that form isn't a level layer. Its own record lists doubts.", "r²SCAN+rVV10": -1.81, "rev-vdW-DF2": -1.55, "HSE06+D3(BJ)": -1.67}, {"member": "Sn", "note": "Its own record lists doubts.", "r²SCAN+rVV10": -0.9, "PBEsol": -0.91, "rev-vdW-DF2": -0.71, "HSE06+D3(BJ)": -0.44}, {"member": "W", "note": "Its flat form's atoms differ in height by 1.0 Å, so that form isn't a level layer. A reacted structure lies 10.3 eV lower in r²SCAN+rVV10. Its own record lists doubts.", "r²SCAN+rVV10": -3.25, "PBEsol": -3.43, "rev-vdW-DF2": -3.02, "HSE06+D3(BJ)": -2.78}, {"member": "Zn", "note": "Its flat form's atoms differ in height by 0.9 Å, so that form isn't a level layer. Its own record lists doubts.", "r²SCAN+rVV10": 0.33, "PBEsol": 0.29, "rev-vdW-DF2": -0.01, "HSE06+D3(BJ)": 0.3}]}, {"quantity": "binding per atom, against lone adatoms, in eV", "methods_and_checks": ["Slab DFT in our DFT code, on the lowest flat and heaped clusters that a search with learned potentials and DFT found. Each semilocal method relaxed those, and any hybrid's or VASP's values are single points. A positive binding is a gain. One that breaks or much stretches a bond of the slab counts as reacted, and is used only where no other was found, or where most clusters react. A cluster is heaped if an atom sits on top of others, or stands over 1.2 Å above one and clearly further from the slab, so an upright one counts. Any other is called flat, and can be tilted, puckered or even three-dimensional. Either may be a saddle. This method missed our own marks against measurements. In r²SCAN+rVV10, dimers' binding on metals had a median error of 47% (0.09 eV; always guessing the measured median gives 34%), too strong in 6 of 14, with the right sign in 10 of 11 changes over 0.1 eV. Lone atoms' binding, nearly all on metals, had a median error of 26% (0.53 eV; always guessing the measured median gives 15%), too strong in 21 of 26, with the right sign in 48 of 62 changes over 0.1 eV. Whether the flat cluster of six is the lower gave the observed wetting in 50 of 59 pairs, and wrongly said 'wets' in 9 and 'does not wet' in 0, while guessing that metals alone are wetted gets 50. No nitride, silica or passivated face was among these. The search can miss a form's lowest cluster, and the slab, its mesh or a sheet's cell can be too small. A search of twice the effort from another seed, on 25 random pairs whose surface mostly stays intact, ended over 0.1 eV lower for 8 of 129 structures and as much higher for 1 (by at most 1.2 eV, or 11% of that one's binding against free atoms). It found 6 forms that the first hadn't, and missed 3. With a denser mesh (and a metal one layer thicker) or a wider sheet, the binding per atom of 12 clusters of four against free atoms moved by at most 0.09 eV (2%). Heaped less flat moved by at most 0.11 eV (10% of its mean size), but for one case whose new search missed the lowest heap, by 2.0 eV."], "members": [{"member": "Al", "note": "A reacted structure lies 3.7 eV lower in r²SCAN+rVV10. Its own record lists doubts.", "r²SCAN+rVV10": 0.58, "PBEsol": 0.47, "rev-vdW-DF2": 0.36, "HSE06+D3(BJ)": 0.77}, {"member": "Au", "note": "Its flat form's atoms differ in height by 1.0 Å, so that form isn't a level layer.", "r²SCAN+rVV10": 1.06, "PBEsol": 0.95, "rev-vdW-DF2": 0.89, "HSE06+D3(BJ)": 1.06}, {"member": "Bi", "note": "Its own record lists doubts.", "r²SCAN+rVV10": 1.52, "PBEsol": 1.67, "rev-vdW-DF2": 1.56, "HSE06+D3(BJ)": 1.55}, {"member": "Co", "note": "Its flat form's atoms differ in height by 1.6 Å, so that form isn't a level layer. A reacted structure lies 6.5 eV lower in r²SCAN+rVV10. Its own record lists doubts.", "r²SCAN+rVV10": 0.5, "HSE06+D3(BJ)": 0.29}, {"member": "Cu", "note": "Its own record lists doubts.", "r²SCAN+rVV10": 0.64, "PBEsol": 0.64, "rev-vdW-DF2": 0.61, "HSE06+D3(BJ)": 0.62}, {"member": "Fe", "note": "Its flat form's atoms differ in height by 1.3 Å, so that form isn't a level layer. A reacted structure lies 6.8 eV lower in r²SCAN+rVV10. Its own record lists doubts.", "r²SCAN+rVV10": 0.88, "PBEsol": 0.94, "rev-vdW-DF2": 0.93, "HSE06+D3(BJ)": 0.67}, {"member": "In", "note": "Its own record lists doubts.", "r²SCAN+rVV10": 0.23, "PBEsol": 0.21, "rev-vdW-DF2": 0.11, "HSE06+D3(BJ)": 0.3}, {"member": "Ir", "note": "A reacted structure lies 1.7 eV lower in r²SCAN+rVV10. Its own record lists doubts.", "r²SCAN+rVV10": 1.98, "PBEsol": 1.98, "rev-vdW-DF2": 1.86, "HSE06+D3(BJ)": 1.96}, {"member": "Mg", "note": "Its flat form's atoms differ in height by 1.6 Å, so that form isn't a level layer. A reacted structure lies 8.1 eV lower in r²SCAN+rVV10. Its own record lists doubts.", "r²SCAN+rVV10": 0.27, "PBEsol": 0.21, "rev-vdW-DF2": 0.14, "HSE06+D3(BJ)": 0.37}, {"member": "Mn", "note": "Its flat form's atoms differ in height by 1.9 Å, so that form isn't a level layer. A reacted structure lies 9.2 eV lower in r²SCAN+rVV10. In PBEsol its lone adatom is another, from a wider search. Its own record lists doubts.", "r²SCAN+rVV10": 0.49, "PBEsol": 0.3, "rev-vdW-DF2": 0.54, "HSE06+D3(BJ)": 0.55}, {"member": "Mo", "note": "Its flat form's atoms differ in height by 1.6 Å, so that form isn't a level layer. A reacted structure lies 9.5 eV lower in r²SCAN+rVV10. Its own record lists doubts.", "r²SCAN+rVV10": 1.89, "PBEsol": 2.26, "rev-vdW-DF2": 2.13, "HSE06+D3(BJ)": 1.72}, {"member": "Nb", "note": "The lone adatom has reacted with the surface and this cluster hasn't, so its bindings against lone adatoms include the cost of undoing that, and don't say how atoms bind when they meet on the intact surface. Its flat form's atoms differ in height by 1.5 Å, so that form isn't a level layer. A reacted structure lies 13.0 eV lower in r²SCAN+rVV10. Its own record lists doubts.", "r²SCAN+rVV10": -1.24, "PBEsol": -0.99, "rev-vdW-DF2": -1.19, "HSE06+D3(BJ)": -1.38}, {"member": "Ni", "note": "Its flat form's atoms differ in height by 1.5 Å, so that form isn't a level layer. A reacted structure lies 5.3 eV lower in r²SCAN+rVV10. In HSE06+D3(BJ) a structure is from another search. Its own record lists doubts.", "r²SCAN+rVV10": 0.46, "PBEsol": 0.35, "rev-vdW-DF2": 0.41, "HSE06+D3(BJ)": 0.76}, {"member": "Pd", "note": "A reacted structure lies 2.6 eV lower in r²SCAN+rVV10. Its own record lists doubts.", "r²SCAN+rVV10": 0.4, "PBEsol": 0.37, "rev-vdW-DF2": 0.35, "HSE06+D3(BJ)": 0.32}, {"member": "Pt", "note": "A reacted structure lies 1.0 eV lower in r²SCAN+rVV10. Its own record lists doubts.", "r²SCAN+rVV10": 1.18, "PBEsol": 1.01, "rev-vdW-DF2": 1.04, "HSE06+D3(BJ)": 1.05}, {"member": "Re", "note": "A reacted structure lies 8.4 eV lower in r²SCAN+rVV10. Its own record lists doubts.", "r²SCAN+rVV10": 2.86, "PBEsol": 2.98, "rev-vdW-DF2": 2.87, "HSE06+D3(BJ)": 2.9}, {"member": "Rh", "note": "Its flat form's atoms differ in height by 0.9 Å, so that form isn't a level layer. A reacted structure lies 4.4 eV lower in r²SCAN+rVV10. Its own record lists doubts.", "r²SCAN+rVV10": 0.78, "PBEsol": 0.82, "rev-vdW-DF2": 0.76, "HSE06+D3(BJ)": 0.77}, {"member": "Ru", "note": "Its flat form's atoms differ in height by 1.4 Å, so that form isn't a level layer. A reacted structure lies 5.5 eV lower in r²SCAN+rVV10. Its own record lists doubts.", "r²SCAN+rVV10": 1.11, "PBEsol": 1.3, "rev-vdW-DF2": 1.24, "HSE06+D3(BJ)": 0.85}, {"member": "Sb", "note": "Its flat form's atoms differ in height by 1.1 Å, so that form isn't a level layer. Its own record lists doubts.", "r²SCAN+rVV10": 1.77, "PBEsol": 1.83, "rev-vdW-DF2": 1.73, "HSE06+D3(BJ)": 1.79}, {"member": "Sn", "note": "Its own record lists doubts.", "r²SCAN+rVV10": 1.19, "PBEsol": 1.05, "rev-vdW-DF2": 0.97, "HSE06+D3(BJ)": 1.23}, {"member": "W", "note": "The lone adatom has reacted with the surface and this cluster hasn't, so its bindings against lone adatoms include the cost of undoing that, and don't say how atoms bind when they meet on the intact surface. Its flat form's atoms differ in height by 1.0 Å, so that form isn't a level layer. A reacted structure lies 10.3 eV lower in r²SCAN+rVV10. Its own record lists doubts.", "r²SCAN+rVV10": -1.3, "PBEsol": -0.94, "rev-vdW-DF2": -1.15, "HSE06+D3(BJ)": -1.25}, {"member": "Zn", "note": "Its flat form's atoms differ in height by 0.9 Å, so that form isn't a level layer. Its own record lists doubts.", "r²SCAN+rVV10": 0.41, "rev-vdW-DF2": 0.18}]}, {"quantity": "energy per atom over the bulk metal, in eV", "methods_and_checks": ["Slab DFT in our DFT code, on the lowest flat and heaped clusters that a search with learned potentials and DFT found. Each semilocal method relaxed those, and any hybrid's or VASP's values are single points. A positive binding is a gain. One that breaks or much stretches a bond of the slab counts as reacted, and is used only where no other was found, or where most clusters react. A cluster is heaped if an atom sits on top of others, or stands over 1.2 Å above one and clearly further from the slab, so an upright one counts. Any other is called flat, and can be tilted, puckered or even three-dimensional. Either may be a saddle. This method missed our own marks against measurements. In r²SCAN+rVV10, dimers' binding on metals had a median error of 47% (0.09 eV; always guessing the measured median gives 34%), too strong in 6 of 14, with the right sign in 10 of 11 changes over 0.1 eV. Lone atoms' binding, nearly all on metals, had a median error of 26% (0.53 eV; always guessing the measured median gives 15%), too strong in 21 of 26, with the right sign in 48 of 62 changes over 0.1 eV. Whether the flat cluster of six is the lower gave the observed wetting in 50 of 59 pairs, and wrongly said 'wets' in 9 and 'does not wet' in 0, while guessing that metals alone are wetted gets 50. No nitride, silica or passivated face was among these. The search can miss a form's lowest cluster, and the slab, its mesh or a sheet's cell can be too small. A search of twice the effort from another seed, on 25 random pairs whose surface mostly stays intact, ended over 0.1 eV lower for 8 of 129 structures and as much higher for 1 (by at most 1.2 eV, or 11% of that one's binding against free atoms). It found 6 forms that the first hadn't, and missed 3. With a denser mesh (and a metal one layer thicker) or a wider sheet, the binding per atom of 12 clusters of four against free atoms moved by at most 0.09 eV (2%). Heaped less flat moved by at most 0.11 eV (10% of its mean size), but for one case whose new search missed the lowest heap, by 2.0 eV."], "members": [{"member": "Al", "note": "A reacted structure lies 3.7 eV lower in r²SCAN+rVV10. Its own record lists doubts.", "r²SCAN+rVV10": 1.14, "PBEsol": 1.09, "rev-vdW-DF2": 0.95}, {"member": "Au", "note": "Its flat form's atoms differ in height by 1.0 Å, so that form isn't a level layer.", "r²SCAN+rVV10": 1.2, "PBEsol": 1.09, "rev-vdW-DF2": 1.01}, {"member": "Co", "note": "Its flat form's atoms differ in height by 1.6 Å, so that form isn't a level layer. A reacted structure lies 6.5 eV lower in r²SCAN+rVV10. Its own record lists doubts.", "r²SCAN+rVV10": 1.87, "PBEsol": 1.93, "rev-vdW-DF2": 1.87}, {"member": "Cu", "note": "Its own record lists doubts.", "r²SCAN+rVV10": 1.36, "PBEsol": 1.27, "rev-vdW-DF2": 1.17}, {"member": "Fe", "note": "Its flat form's atoms differ in height by 1.3 Å, so that form isn't a level layer. A reacted structure lies 6.8 eV lower in r²SCAN+rVV10. Its own record lists doubts.", "r²SCAN+rVV10": 1.82, "PBEsol": 1.89, "rev-vdW-DF2": 1.77}, {"member": "Ir", "note": "A reacted structure lies 1.7 eV lower in r²SCAN+rVV10. Its own record lists doubts.", "r²SCAN+rVV10": 2.71, "PBEsol": 2.63, "rev-vdW-DF2": 2.53}, {"member": "Mg", "note": "Its flat form's atoms differ in height by 1.6 Å, so that form isn't a level layer. A reacted structure lies 8.1 eV lower in r²SCAN+rVV10. Its own record lists doubts.", "r²SCAN+rVV10": 0.55, "PBEsol": 0.55, "rev-vdW-DF2": 0.42}, {"member": "Mo", "note": "Its flat form's atoms differ in height by 1.6 Å, so that form isn't a level layer. A reacted structure lies 9.5 eV lower in r²SCAN+rVV10. Its own record lists doubts.", "r²SCAN+rVV10": 2.47, "PBEsol": 2.35, "rev-vdW-DF2": 2.31}, {"member": "Nb", "note": "Its flat form's atoms differ in height by 1.5 Å, so that form isn't a level layer. A reacted structure lies 13.0 eV lower in r²SCAN+rVV10. Its own record lists doubts.", "r²SCAN+rVV10": 2.04, "PBEsol": 2.02, "rev-vdW-DF2": 1.99}, {"member": "Ni", "note": "Its flat form's atoms differ in height by 1.5 Å, so that form isn't a level layer. A reacted structure lies 5.3 eV lower in r²SCAN+rVV10. In HSE06+D3(BJ) a structure is from another search. Its own record lists doubts.", "r²SCAN+rVV10": 1.68, "PBEsol": 1.54, "rev-vdW-DF2": 1.52}, {"member": "Pd", "note": "A reacted structure lies 2.6 eV lower in r²SCAN+rVV10. Its own record lists doubts.", "r²SCAN+rVV10": 1.33, "PBEsol": 1.23, "rev-vdW-DF2": 1.22}, {"member": "Pt", "note": "A reacted structure lies 1.0 eV lower in r²SCAN+rVV10. Its own record lists doubts.", "r²SCAN+rVV10": 1.8, "PBEsol": 1.74, "rev-vdW-DF2": 1.64}, {"member": "Re", "note": "A reacted structure lies 8.4 eV lower in r²SCAN+rVV10. Its own record lists doubts.", "r²SCAN+rVV10": 2.91, "PBEsol": 2.79, "rev-vdW-DF2": 2.71}, {"member": "Rh", "note": "Its flat form's atoms differ in height by 0.9 Å, so that form isn't a level layer. A reacted structure lies 4.4 eV lower in r²SCAN+rVV10. Its own record lists doubts.", "r²SCAN+rVV10": 2.0, "PBEsol": 1.94, "rev-vdW-DF2": 1.9}, {"member": "Ru", "note": "Its flat form's atoms differ in height by 1.4 Å, so that form isn't a level layer. A reacted structure lies 5.5 eV lower in r²SCAN+rVV10. Its own record lists doubts.", "r²SCAN+rVV10": 2.53, "PBEsol": 2.5, "rev-vdW-DF2": 2.42}, {"member": "W", "note": "Its flat form's atoms differ in height by 1.0 Å, so that form isn't a level layer. A reacted structure lies 10.3 eV lower in r²SCAN+rVV10. Its own record lists doubts.", "r²SCAN+rVV10": 3.1, "PBEsol": 2.89, "rev-vdW-DF2": 2.82}, {"member": "Zn", "note": "Its flat form's atoms differ in height by 0.9 Å, so that form isn't a level layer. Its own record lists doubts.", "r²SCAN+rVV10": 0.94, "PBEsol": 0.87, "rev-vdW-DF2": 0.73}], "agreement": {"margin": 0.04, "all methods": {"on_each_member's_sign": {"agree": 17, "disagree": 0}, "on_each_pair's_order": {"agree": 130, "disagree": 0, "too_close_to_tell": 6}}, "PBEsol against r²SCAN+rVV10": {"on_each_member's_sign": {"agree": 17, "disagree": 0}, "on_each_pair's_order": {"agree": 130, "disagree": 0, "too_close_to_tell": 6}, "mean_difference": -0.0665, "mean_absolute_difference_as_percent_of_the_mean_size": 4.4, "mean_absolute_difference_in_changes_between_members_as_percent_of_their_mean_size": 9.4}, "rev-vdW-DF2 against r²SCAN+rVV10": {"on_each_member's_sign": {"agree": 17, "disagree": 0}, "on_each_pair's_order": {"agree": 132, "disagree": 0, "too_close_to_tell": 4}, "mean_difference": -0.145, "mean_absolute_difference_as_percent_of_the_mean_size": 7.9, "mean_absolute_difference_in_changes_between_members_as_percent_of_their_mean_size": 9.3}}}]}